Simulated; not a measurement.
{"material": "I4/mcm BaTe₂(112) on Pna2₁ MgGeN₂(100)", "family": "junctions of semiconductors and insulators", "design": {"substrate": "MgGeN2", "film": "BaTe2", "fit": 1}, "method": "One abrupt interface between two stoichiometric slabs in vacuum, at 0 K, with the film strained to the substrate. Indices are on the axes of each space group's standard setting. Each crystal was relaxed beforehand in r²SCAN+rVV10 in VASP. The learned potential PET-MAD ranked its faces and endings, and with D3 chose the arrangement, and but for magnetic metals and some other magnets set the film's thinning and inner displacements and each slab's far face, which DFT holds as they are. r²SCAN+rVV10 in our DFT code (PAW, 480 eV, dipole correction) relaxed up to 6 Å on each side of the interface, and the same atoms of each slab alone, for up to three pairs of endings. The values are those of the pair with the highest work of separation less the cost of its two cuts, which is the potential's less what the bare slabs gain in DFT. Band edges are those of the unstrained bulk crystals in HSE06, plus any spin–orbit shift from r²SCAN in VASP, lined up by the atoms' potentials in each slab's middle, and followed to the interface along any field there.", "check_against_measurements": {"summary": "The valence offsets were compared with published measurements on 103 pairs, whatever face was measured, and the conduction offsets on 40, many of them derived from measured gaps. They were 0.91 and 0.93 eV off (root mean square). Half of the valence offsets were within 0.38 eV, but 19 missed by over 1 eV, and the worst by 3.9 eV. Sorted afterwards, those with a face that is said to be made neutral by a partly filled plane, or with a warning of a field, did no better than predicting no change, and those with a gap of over 6 eV were about 1.2 eV off. The work and the dipole are unchecked. About a fifth of the library was added after this comparison: most of its magnets, ordered alloys and semimetals, every crystal of over 24 atoms, and those with Pr, Nd or a noble gas.", "properties": {"valence offset": {"bar": "missed, with a mean error in a change of 0.92 eV, against a bar of 0.35 and 1.76 for predicting no change", "least_change_taken_as_resolved": "0.95 eV"}, "conduction offset": {"bar": "missed, with a mean error in a change of 0.70 eV, against a bar of 0.35 and 1.42 for predicting no change", "least_change_taken_as_resolved": "0.95 eV"}}}, "warnings": ["Nothing tests how far the two crystals would react in time, or whether this interface could be grown. Other faces, endings or oxygen contents can give very different values."], "substrate": {"formula": "MgGeN2", "space_group": "Pna2_1", "lattice_lengths_A": [5.491, 6.593, 5.162], "face": "(100)", "cells_in_the_ending": 1, "outer_planes_before_relaxing": "MgGeN₂, MgGeN₂ at 1.0 Å, MgGeN₂ at 2.9 Å", "on_the_relaxed_bare_face": "each element's outermost atom lies at a depth of 0.0 Å for N, 0.1 Å for Mg and 0.5 Å for Ge", "hse06_gap_eV": 4.17, "r2scan_rvv10_gap_without_spin_orbit_coupling_eV": 3.33, "spin_orbit_coupling_included": true, "bare_ionisation_energy_eV": 6.41, "bare_electron_affinity_eV": 2.24}, "film": {"formula": "BaTe2", "space_group": "I4/mcm", "lattice_lengths_A": [7.206, 7.206, 8.941], "face": "(112)", "cells_in_the_ending": 1, "outer_planes_before_relaxing": "Te, Ba₂Te₂ at 0.9 Å, Te at 1.8 Å", "on_the_relaxed_bare_face": "each element's outermost atom lies at a depth of 0.0 Å for Te and 1.1 Å for Ba", "note": "The lattice lengths are the unstrained crystal's, and the bare levels the strained film's.", "hse06_gap_eV": 1.08, "r2scan_rvv10_gap_without_spin_orbit_coupling_eV": 0.75, "spin_orbit_coupling_included": true, "bare_ionisation_energy_eV": 4.13, "bare_electron_affinity_eV": 3.05}, "fit": "1 cell of BaTe₂(112) on 2 of MgGeN₂(100), with [11-1] along [010], in 68.1 Å² and 154 atoms; the film is strained by +1.3% and −2.7% in the plane and +0.9% along its normal", "values": {"valence_offset_eV": 1.63, "conduction_offset_eV": -1.46, "work_of_separation_J_per_m2": 1.12, "shortest_distance_across_A": 2.62, "interface_dipole_eV": -0.64, "alignment": "straddling (type I), with the lower conduction edge in BaTe₂ and the higher valence edge in BaTe₂"}, "standard_errors": {}, "definitions": {"valence_offset_eV": "The film's valence edge less the substrate's.", "conduction_offset_eV": "The film's conduction edge less the substrate's.", "work_of_separation_J_per_m2": "The energy to part the interface into two relaxed slabs, with the film still strained.", "shortest_distance_across_A": "The shortest distance between an atom of the substrate and one of the film.", "interface_dipole_eV": "How far joining raises the film's levels against the substrate's, from where a common vacuum level puts them."}, "search": ["the learned potential PET-MAD, with D3's dispersion, relaxed 32 placings, and has a work of separation of 1.14 J/m² for this one", "MgGeN₂ ends, before relaxing and in one cell of its face, in MgGeN₂, MgGeN₂ at 1.0 Å, MgGeN₂ at 2.9 Å", "BaTe₂ ends, before relaxing and in one cell of its face, in Te, Ba₂Te₂ at 0.9 Å, Te at 1.8 Å"], "other_endings": [], "bonding": "shortest distance across 2.62 Å (Ba–N, the film's atom first); contacts within 1.17 times their covalent radii and 0.7 Å of both atoms' shortest: Ba–N 5.9 per nm² at 2.62–3.27 Å, Te–Ge 2.9 per nm² at 2.67–2.81 Å, Te–Mg 1.5 per nm² at 3.25 Å, Ba–Ge 1.5 per nm² at 3.30 Å", "structure": {"cell_A": [[0.0, 6.593, 0.0], [-10.324, 0.0, 0.0], [0.0, 0.0, 56.0]], "symbols": "N Mg Ge N N Ge Mg N N Mg Ge N N Ge Mg N N Mg Ge N N Ge Mg N N Mg Ge N N Ge Mg N N Mg Ge N N Ge Mg N N Mg Ge N N Ge Mg N N Mg Ge N N Ge Mg N N Mg Ge N N Ge Mg N N Mg Ge N N Ge Mg N N Mg Ge N N Ge Mg N N Mg Ge N N Ge Mg N N Mg Ge N N Ge Mg N N Mg Ge N N Ge Mg N N Mg Ge N N Ge Mg N Te Ba Ba Te Te Te Te Ba Ba Te Te Te Te Ba Ba Te Te Te Te Ba Ba Te Te Te Te Ba Ba Te Te Te Te Ba Ba Te Te Te Te Ba Ba Te Te Te", "substrate_atoms": 112, "positions_from_the_learned_potential_A": [[-4.67, 5.69, 7.24], [-2.68, 5.78, 7.34], [-2.74, 2.52, 7.76], [-4.47, 2.59, 7.54], [-1.87, 4.04, 8.1], [-10.31, 4.23, 8.12], [-0.0, 0.78, 8.18], [-2.08, 0.94, 8.33], [-4.69, 4.23, 9.99], [-2.58, 4.14, 10.12], [-2.63, 0.81, 10.17], [-4.48, 0.7, 10.2], [-1.88, 5.89, 10.88], [-0.02, 5.75, 10.93], [-0.0, 2.48, 10.99], [-2.1, 2.35, 11.07], [-4.67, 5.65, 12.73], [-2.58, 5.78, 12.81], [-2.62, 2.47, 12.88], [-4.48, 2.59, 12.95], [-1.9, 4.0, 13.61], [-0.04, 4.13, 13.69], [-0.0, 0.81, 13.75], [-2.09, 0.95, 13.83], [-4.67, 4.24, 15.48], [-2.58, 4.11, 15.56], [-2.62, 0.83, 15.62], [-4.48, 0.71, 15.7], [-1.9, 5.89, 16.36], [-0.04, 5.76, 16.43], [-0.0, 2.48, 16.49], [-2.09, 2.35, 16.58], [-4.67, 5.65, 18.22], [-2.58, 5.78, 18.3], [-2.62, 2.47, 18.37], [-4.48, 2.59, 18.44], [-1.9, 4.0, 19.1], [-0.04, 4.13, 19.18], [-0.0, 0.81, 19.24], [-2.09, 0.95, 19.32], [-4.68, 4.25, 20.96], [-2.58, 4.14, 21.06], [-2.61, 0.84, 21.11], [-4.47, 0.71, 21.18], [-1.89, 5.91, 21.87], [-0.04, 5.78, 21.91], [-0.0, 2.48, 21.96], [-2.12, 2.38, 22.03], [-4.62, 5.62, 23.66], [-2.53, 5.81, 23.92], [-2.55, 2.43, 23.86], [-4.44, 2.58, 24.01], [-1.87, 3.98, 24.58], [-0.06, 4.11, 24.55], [-0.04, 0.81, 24.7], [-2.06, 1.0, 24.85], [-9.83, 5.69, 7.24], [-7.84, 5.78, 7.34], [-7.9, 2.52, 7.76], [-9.63, 2.59, 7.54], [-7.03, 4.04, 8.1], [-5.15, 4.23, 8.12], [-5.17, 0.78, 8.18], [-7.24, 0.94, 8.33], [-9.85, 4.23, 9.99], [-7.74, 4.14, 10.12], [-7.8, 0.81, 10.17], [-9.64, 0.7, 10.2], [-7.04, 5.89, 10.88], [-5.18, 5.75, 10.93], [-5.16, 2.48, 10.99], [-7.26, 2.35, 11.07], [-9.84, 5.65, 12.73], [-7.74, 5.78, 12.81], [-7.78, 2.47, 12.88], [-9.64, 2.59, 12.95], [-7.06, 4.0, 13.61], [-5.2, 4.13, 13.69], [-5.16, 0.81, 13.75], [-7.25, 0.95, 13.83], [-9.84, 4.24, 15.48], [-7.74, 4.11, 15.56], [-7.78, 0.83, 15.62], [-9.64, 0.71, 15.7], [-7.06, 5.89, 16.36], [-5.2, 5.76, 16.43], [-5.16, 2.48, 16.49], [-7.25, 2.35, 16.58], [-9.84, 5.65, 18.22], [-7.74, 5.78, 18.3], [-7.78, 2.47, 18.37], [-9.64, 2.59, 18.44], [-7.06, 4.0, 19.1], [-5.2, 4.13, 19.18], [-5.16, 0.81, 19.24], [-7.25, 0.95, 19.32], [-9.84, 4.25, 20.97], [-7.74, 4.12, 21.07], [-7.77, 0.83, 21.11], [-9.63, 0.71, 21.18], [-7.05, 5.9, 21.86], [-5.2, 5.77, 21.89], [-5.15, 2.49, 21.97], [-7.25, 2.35, 22.04], [-9.83, 5.66, 23.71], [-7.75, 5.81, 23.88], [-7.74, 2.41, 23.85], [-9.61, 2.56, 23.93], [-7.05, 3.98, 24.5], [-5.26, 4.13, 24.52], [-5.2, 0.75, 24.6], [-7.22, 0.97, 24.85], [-9.73, 2.66, 48.76], [-1.91, 4.8, 47.64], [-7.22, 4.8, 47.65], [-3.16, 1.54, 47.81], [-5.95, 1.53, 47.8], [-9.72, 0.66, 46.84], [-4.57, 5.42, 45.34], [-7.1, 1.15, 44.37], [-2.02, 1.13, 44.39], [-8.34, 4.45, 44.36], [-0.79, 4.44, 44.34], [-4.55, 3.41, 43.41], [-9.75, 1.68, 41.95], [-1.96, 3.97, 40.97], [-7.18, 3.99, 41.0], [-3.17, 0.66, 41.0], [-5.95, 0.71, 40.97], [-9.71, 6.28, 40.02], [-4.59, 4.55, 38.56], [-7.12, 0.25, 37.58], [-2.02, 0.27, 37.6], [-8.34, 3.53, 37.61], [-0.79, 3.58, 37.58], [-4.55, 2.55, 36.63], [-9.75, 0.83, 35.17], [-1.96, 3.11, 34.19], [-7.18, 3.13, 34.21], [-3.17, 6.4, 34.22], [-5.95, 6.45, 34.19], [-9.71, 5.42, 33.24], [-4.59, 3.69, 31.78], [-7.11, 6.01, 30.83], [-1.96, 6.03, 30.97], [-8.27, 2.73, 30.76], [-0.74, 2.69, 30.68], [-4.45, 1.64, 29.86], [-9.85, 0.14, 28.23], [-2.23, 2.45, 27.16], [-7.02, 2.01, 27.27], [-2.79, 5.73, 27.76], [-5.39, 5.17, 27.06], [-9.55, 4.24, 27.07]], "relaxed_positions_A": [[-4.67, 5.69, 7.24], [-2.68, 5.78, 7.34], [-2.74, 2.52, 7.76], [-4.47, 2.59, 7.54], [-1.87, 4.04, 8.1], [-10.31, 4.23, 8.12], [-0.0, 0.78, 8.18], [-2.08, 0.94, 8.33], [-4.69, 4.23, 9.99], [-2.58, 4.14, 10.12], [-2.63, 0.81, 10.17], [-4.48, 0.7, 10.2], [-1.88, 5.89, 10.88], [-0.02, 5.75, 10.93], [-0.0, 2.48, 10.99], [-2.1, 2.35, 11.07], [-4.67, 5.65, 12.73], [-2.58, 5.78, 12.81], [-2.62, 2.47, 12.88], [-4.48, 2.59, 12.95], [-1.9, 4.0, 13.61], [-0.04, 4.13, 13.69], [-0.0, 0.81, 13.75], [-2.09, 0.95, 13.83], [-4.67, 4.24, 15.48], [-2.58, 4.11, 15.56], [-2.62, 0.83, 15.62], [-4.48, 0.71, 15.7], [-1.9, 5.89, 16.36], [-0.04, 5.76, 16.43], [-0.0, 2.48, 16.49], [-2.09, 2.35, 16.58], [-4.67, 5.65, 18.22], [-2.58, 5.78, 18.3], [-2.62, 2.47, 18.37], [-4.48, 2.59, 18.44], [-1.9, 4.0, 19.1], [-0.04, 4.13, 19.18], [-0.0, 0.81, 19.24], [-2.09, 0.95, 19.32], [-4.67, 4.25, 20.96], [-2.58, 4.14, 21.06], [-2.61, 0.84, 21.12], [-4.48, 0.72, 21.19], [-1.9, 5.9, 21.87], [-0.05, 5.78, 21.91], [-0.01, 2.48, 21.97], [-2.12, 2.38, 22.03], [-4.62, 5.62, 23.66], [-2.54, 5.81, 23.92], [-2.55, 2.42, 23.86], [-4.44, 2.57, 24.04], [-1.88, 3.98, 24.59], [-0.07, 4.11, 24.56], [-0.05, 0.79, 24.69], [-2.06, 0.98, 24.84], [-9.83, 5.69, 7.24], [-7.84, 5.78, 7.34], [-7.9, 2.52, 7.76], [-9.63, 2.59, 7.54], [-7.03, 4.04, 8.1], [-5.15, 4.23, 8.12], [-5.17, 0.78, 8.18], [-7.24, 0.94, 8.33], [-9.85, 4.23, 9.99], [-7.74, 4.14, 10.12], [-7.8, 0.81, 10.17], [-9.64, 0.7, 10.2], [-7.04, 5.89, 10.88], [-5.18, 5.75, 10.93], [-5.16, 2.48, 10.99], [-7.26, 2.35, 11.07], [-9.84, 5.65, 12.73], [-7.74, 5.78, 12.81], [-7.78, 2.47, 12.88], [-9.64, 2.59, 12.95], [-7.06, 4.0, 13.61], [-5.2, 4.13, 13.69], [-5.16, 0.81, 13.75], [-7.25, 0.95, 13.83], [-9.84, 4.24, 15.48], [-7.74, 4.11, 15.56], [-7.78, 0.83, 15.62], [-9.64, 0.71, 15.7], [-7.06, 5.89, 16.36], [-5.2, 5.76, 16.43], [-5.16, 2.48, 16.49], [-7.25, 2.35, 16.58], [-9.84, 5.65, 18.22], [-7.74, 5.78, 18.3], [-7.78, 2.47, 18.37], [-9.64, 2.59, 18.44], [-7.06, 4.0, 19.1], [-5.2, 4.13, 19.18], [-5.16, 0.81, 19.24], [-7.25, 0.95, 19.32], [-9.84, 4.25, 20.97], [-7.74, 4.12, 21.07], [-7.77, 0.83, 21.12], [-9.63, 0.71, 21.19], [-7.06, 5.89, 21.87], [-5.21, 5.77, 21.89], [-5.15, 2.49, 21.99], [-7.25, 2.36, 22.04], [-9.82, 5.65, 23.71], [-7.74, 5.8, 23.9], [-7.74, 2.4, 23.86], [-9.62, 2.56, 23.96], [-7.05, 3.97, 24.55], [-5.27, 4.13, 24.52], [-5.2, 0.73, 24.62], [-7.22, 0.95, 24.85], [-9.71, 2.7, 48.77], [-1.89, 4.84, 47.65], [-7.2, 4.84, 47.66], [-3.15, 1.57, 47.82], [-5.94, 1.57, 47.81], [-9.7, 0.69, 46.85], [-4.55, 5.46, 45.35], [-7.09, 1.18, 44.38], [-2.01, 1.17, 44.39], [-8.32, 4.49, 44.37], [-0.77, 4.48, 44.35], [-4.53, 3.45, 43.41], [-9.73, 1.72, 41.96], [-1.94, 4.01, 40.98], [-7.16, 4.03, 41.0], [-3.16, 0.7, 41.0], [-5.93, 0.75, 40.97], [-9.69, 6.32, 40.02], [-4.57, 4.59, 38.57], [-7.1, 0.28, 37.59], [-2.0, 0.31, 37.61], [-8.32, 3.57, 37.61], [-0.77, 3.62, 37.58], [-4.53, 2.59, 36.63], [-9.73, 0.86, 35.18], [-1.94, 3.15, 34.2], [-7.16, 3.17, 34.22], [-3.16, 6.43, 34.22], [-5.93, 6.49, 34.19], [-9.69, 5.46, 33.24], [-4.57, 3.73, 31.79], [-7.09, 6.03, 30.8], [-1.95, 6.08, 30.98], [-8.24, 2.75, 30.8], [-0.73, 2.74, 30.74], [-4.45, 1.68, 29.87], [-9.83, 0.17, 28.29], [-2.23, 2.46, 27.14], [-7.03, 2.07, 27.21], [-2.81, 5.74, 27.8], [-5.41, 5.24, 27.1], [-9.57, 4.29, 27.09]], "largest_force_eV_per_A": 0.049}, "run_times": ["structure search with the learned potential PET-MAD and D3 (154 atoms): 303 s on 16 vCPUs (AMD EPYC).", "r²SCAN+rVV10 potentials and edges of a bulk crystal in our DFT code, 2 runs (6 to 16 atoms): 9 to 13 s each on 16 vCPUs (AMD EPYC, Intel Xeon).", "HSE06 band edges of a bulk crystal in our DFT code, 2 runs (6 to 16 atoms): 14 to 25 s each on 16 vCPUs (AMD EPYC).", "r²SCAN+rVV10 relaxation of a slab in our DFT code, 3 runs (42 to 154 atoms): 64 to 592 s each on 16 vCPUs (AMD EPYC, Intel Xeon).", "r²SCAN+rVV10 single point of a slab in our DFT code, 3 runs (42 to 154 atoms): 49 to 330 s each on 16 vCPUs (AMD EPYC, Intel Xeon)."]}